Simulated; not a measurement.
{"formula": "V10Si6N", "space_group": "P-31m", "property": "Bader charges", "method": {"name": "r²SCAN, with Bader's analysis of the density", "program": "our DFT code", "known_error": "In our tests on over 100 crystals, our DFT code's and VASP's mean charges of an element differed by 0.01 e in the median, and by about 0.3 e at most, in perchlorates, where our DFT code's match a calculation with all the electrons."}, "notes": ["Sites are numbered by element in the order of the structure's list, and are given only where an element's atoms differ by 0.05 e or more.", "A Bader charge is not an oxidation state: in a salt it's usually smaller, and in an alloy it also counts how the atoms share the space.", "Our own script averages the atoms' charges, and gives any maximum of the density on a bond between two like atoms of a non-metal or metalloid to those atoms.", "Electrons between the atoms, as in an electride, count as an atom's unless the density has a maximum there."], "caution": "The crystal's structure or ground state is in some doubt; see the notes after the results.", "structure": {"cell": {"a": 7.099, "c": 4.774}, "sites": [["V", "2c", "1/3", "2/3", 0], ["V", "2d", "1/3", "2/3", 0.5], ["V", "6k", 0.236, 0, 0.2428], ["Si", "6k", 0.4029, 0, 0.7416], ["N", "1a", 0, 0, 0]], "relaxed_in": "r²SCAN", "starting_structure": "a guess, made by putting other elements into another crystal's structure, and relaxing or resizing it with learned potentials"}, "values": {"mean_charges_e": {"V": 0.92, "Si": -1.25, "N": -1.68}, "charges_of_unlike_sites_e": {"V1": 0.8, "V2": 0.74, "V3": 1.02}, "mean_basin_volumes_Å3": {"V": 10.0, "Si": 16.4, "N": 9.8}}, "ground_state": {"method": "r²SCAN", "program": "our DFT code", "energy_above_hull_meV_per_atom": 0, "magnetic_order": "ferromagnetic", "kind_of_order_is_decided_in_this_method": false}, "notes_on_the_results": {"notes": ["The remaining notes are on the crystal's structure and ground state.", "The magnetic order is undecided, since the lowest states are too close to rank with confidence. DFT often gives a metal weak moments that the real one lacks, so this one's may not be real."]}, "run_times": {"this_property": ["Our DFT code, r²SCAN single point with Bader charges (17 atoms, 588 k-points, spin-polarised): 59 s on 16 vCPUs (AMD EPYC)."]}}